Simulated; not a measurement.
{"formula": "CaPt6Al12", "space_group": "R-3m", "property": "orbital make-up of the electronic states", "method": {"name": "r²SCAN, with Löwdin's projections of the states", "program": "our DFT code", "known_error": "In our tests on 61 crystals, our DFT code and VASP agreed within 0.05 eV on a centre and 1 point on a share nine times in ten, but another choice of orbitals often changes a share by 10 to 60% of itself, and typically moves a centre by 0.1 eV, or by 0.3 for an early metal's d and 0.7 for a metal's p."}, "notes": ["Our DFT code projects the states on free atoms' orbitals, made orthogonal by Löwdin's method, and our own script averages over energy, so counts and shares are approximate.", "A shell's centre is the mean energy of the middle 80% of its filled states, over all its element's atoms, and its marks are the means around their 10% and 90% points. Its count includes its share of the bonds, so a formally empty shell has one too.", "Energies are from the Fermi level, and states are counted down to −12 eV, or −17 for Al 3p. A shell may have gaps between its marks, so its centre is a mean and needn't be a level. Weight in a distant band can pull a mark far out, and the centre too.", "Densities of states are of both spins, and are converged to about 5%, except beside narrow peaks and in dips. Those at the Fermi level are averaged over about 0.1 eV, so beside a steep edge they take in its tail.", "The rest of the states lies in shells that aren't named, such as most elements' outer s, or in no orbital, as between the atoms. Most metals' empty p shells aren't projected on, so their neighbours' counts and shares take in part of that weight.", "The empty d shell of Ca is projected on for the shares, and not for the counts.", "The d shell of Ca is wide enough to take in part of the neighbours' states, so its weight at the Fermi level can be too high.", "These states are calculated without spin–orbit coupling, which would split Pt 5d."], "structure": {"cell": {"a": 11.439, "c": 8.543}, "sites": [["Ca", "3a", 0, 0, 0], ["Pt", "18h", 0.1413, 0.8587, 0.5836], ["Al", "18g", 0.3827, 0, 0.5], ["Al", "18h", 0.0861, 0.9139, 0.3156]], "relaxed_in": "r²SCAN", "starting_structure": "a guess, made by putting other elements into a known structure and scaling its cell"}, "values": {"filled_shells": {"Pt 5d": {"electrons_per_atom": 9.0, "centre_eV": -4.64, "lower_mark_eV": -6.4, "upper_mark_eV": -2.8}, "Al 3p": {"electrons_per_atom": 2.2, "centre_eV": -4.16, "lower_mark_eV": -8.3, "upper_mark_eV": -0.9}}, "states_at_the_fermi_level_per_eV_per_atom": 0.15, "mean_states_per_eV_per_atom_in_ranges_from_the_fermi_level": {"−1.5 to 0 eV": 0.29, "−0.3 to 0 eV": 0.23, "0 to 0.3 eV": 0.22, "0 to 1.5 eV": 0.25}, "shares_at_the_fermi_level_percent": {"Al 3p": 54, "Pt 5d": 16, "Ca 3d": 3, "the rest": 27}, "states_at_the_fermi_level_per_eV_per_atom_of_its_element": {"Ca 3d": 0.099, "Pt 5d": 0.079, "Al 3p": 0.13}}, "ground_state": {"method": "r²SCAN", "program": "our DFT code", "energy_above_hull_meV_per_atom": 102, "magnetic_order": "none"}, "notes_on_the_results": {"notes": ["Within 1.5 eV of the Fermi level the density of states, per eV and atom and averaged over about 0.1 eV, is highest (0.41) at −1.35 eV. Within 1.5 eV of the Fermi level it is lowest (0.086) at +0.55 eV."]}, "run_times": {"this_property": ["Our DFT code, r²SCAN single point with density of states, 2 runs (19 atoms, 6×6×6 k-mesh, 10×10×10 k-mesh for the density of states): 20 to 28 s each on 16 vCPUs (AMD EPYC).", "Of these, the runs added for the analysis of the shells (methods run: r²SCAN) used 5.3 vCPU-minutes.", "Of these, the runs added for the analysis of the Fermi level (methods run: r²SCAN) used 7.5 vCPU-minutes.", "A calculation may also rest on runs that weren't added for it."]}}